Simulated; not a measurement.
{"formula": "Zr2Mn3Ru", "space_group": "P6_3/mmc", "property": "magnetocrystalline anisotropy and orbital moments", "method": {"name": "r²SCAN with spin–orbit coupling, in the projected form, by second variation, summed by tetrahedra, without the spins' canting", "program": "dft", "known_error": "On 20 ferromagnetic metals in our tests, given their measured structures and orders, it had the measured easy direction for 16 and the anisotropy constant within a factor of two for 10, but another order can reverse its sign. r²SCAN has no unique form for spins that can tilt. On 60 random magnets with small cells, in the DFT code but with smearing, older PAW data and coarser k-meshes, the spin–orbit part in its multicollinear form, which we trust less, differed from the projected form's by a median of 21%, and had the other sign for 6."}, "notes": ["The anisotropy is for 0 K, and includes the dipolar energy. We haven't tested the orbital moments against measurements.", "The remaining notes are on the crystal's structure and ground state.", "A non-collinear magnetic order, of which none was calculated, may be lower.", "r²SCAN can give a metal moments that are too large, or that the real one lacks, and can choose the wrong order.", "r²SCAN's large moments on Mn made several metals' volumes over 5% too large in our tests."], "caution": "Some of these results are doubtful; see the notes after them.", "values": {"anisotropy_constant_MJ_per_m3": 0.13, "anisotropy_energy_meV_per_magnetic_atom": 0.026, "easy_axis": "c", "hard_axis": "[1 0.45 0]", "direction_is_clear_of_the_k_point_error": true, "orbital_moments_μB": {"spins along c": {"Zr": -0.002, "Mn": 0.002}, "spins along [0.07 1 0]": {"Zr": 0.0, "Mn": 0.009}}}, "structure": {"cell": {"a": 5.131, "c": 8.559}, "sites": [["Zr", "4f", "1/3", "2/3", 0.0617], ["Mn", "6h", 0.8316, 0.6632, 0.25], ["Ru", "2a", 0, 0, 0]], "relaxed_in": "r²SCAN", "starting_structure": "a guess, made by putting other elements into another crystal's structure, and relaxing or resizing it with learned potentials"}, "ground_state": {"method": "r²SCAN", "program": "dft", "energy_above_hull_meV_per_atom": 43, "magnetic_order": "antiferromagnetic"}, "notes_on_the_results": {"notes": ["In the calculated order, spins are opposed in 2/3 of the Mn–Mn pairs at 2.54 Å and in 2/3 at 2.59 Å. The real crystal's pattern can be another.", "Spin–orbit coupling is added to the collinear state by second variation. In r²SCAN the spin moments within atomic spheres are Zr ±0.03, Mn ±3.19 μB.", "The easiest direction is c. Spins along [0.07 1 0] cost 0.0257 meV per magnetic atom more, and along [1 0.45 0], the hardest, 0.1186. The barrier between the first two is K = 0.126 MJ/m³, to within about 0.020 from the k-points and how they are summed. The order has less symmetry than the crystal, and this is for the domain whose spins are reversed by the shortest step along [110] and kept by that along a.", "In meV per magnetic atom, the energy along [0.07 1 0] less that along c is made of +0.0046 from spin–orbit coupling in second variation with smearing, +0.0000 from removing the smearing and +0.0211 from the dipolar fields between the atoms (without a sample's shape). Half the change in each element's spin–orbit energy is Zr +0.0485, Mn −0.0547, Ru +0.0108. That splits what two elements cause together equally between them, and would add up to the first part if second order were exact.", "Orbital moments are means over a site's atoms, projected on orthogonalised (Löwdin) atomic orbitals, in second variation, and positive where parallel to the atom's spin.", "The elements' parts nearly cancel, so second variation may be far off a self-consistent result.", "The dipolar part is summed over the spin density of the run without spin–orbit coupling. It leaves out each atom's field on itself, taking an atom to be all the points that lie nearest to it. With touching spheres as the atoms, it would be +0.0228 meV per magnetic atom, in place of +0.0211.", "In its projected form, r²SCAN sees the spin density only along the direction that is being tested, so a tilt of the spins away from that direction has no exchange field. Symmetry lets the spins cant when they lie along some of these directions. The projected form leaves out the energy of that canting, which can exceed the whole anisotropy, and reverse its sign.", "The finest k-mesh has 864 points. The directions' energies are summed on it by tetrahedra, which have no smearing but converge more slowly with the k-mesh. The density, the spin and orbital moments and the elements' shares have a Gaussian smearing of 0.1 eV. The PAW data and the cutoff, of 528 eV, are the defaults of the DFT code.", "The remaining notes are on the crystal's structure and ground state.", "In its magnetic order, a distortion strains the crystal by up to 0.9% and shifts atoms by up to 0.09 Å, which is averaged out in the structure that is given."]}, "run_times": {"this_property": ["r²SCAN single point (24 atoms, 108 k-points, spin-polarised): 33 s on 16 vCPUs (Intel Xeon).", "NumPy and SciPy, dipolar sum over the spin density: 8 s on 16 vCPUs (Intel Xeon).", "r²SCAN single point with force-theorem magnetic anisotropy, continued from the converged state (24 atoms, 108 k-points, 864-point k-mesh for the non-self-consistent bands, spin-polarised): 11 min on 16 vCPUs (Intel Xeon).", "Together these used 3.1 vCPU-hours."]}}